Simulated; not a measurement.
{"material": "Fm-3m YP(100) on Pnma YScO₃(001)", "family": "metals on semiconductors and insulators", "design": {"substrate": "YScO3", "film": "YP", "fit": 1}, "method": "One abrupt interface between two stoichiometric slabs in vacuum, at 0 K, with the film strained to the substrate. Indices are on the axes of each space group's standard setting. Each crystal was relaxed beforehand in r²SCAN+rVV10 in VASP. The learned potential PET-MAD ranked its faces and endings, and with D3 chose the arrangement, and but for magnetic metals and some other magnets set the film's thinning and inner displacements and each slab's far face, which DFT holds as they are. r²SCAN+rVV10 in our DFT code (PAW, 480 eV, dipole correction) relaxed up to 6 Å on each side of the interface, and the same atoms of each slab alone, for up to three pairs of endings. The values are those of the pair with the highest work of separation less the cost of its two cuts, which is the potential's less what the bare slabs gain in DFT. Band edges are those of the unstrained bulk crystals in HSE06, plus any spin–orbit shift from r²SCAN in VASP, lined up by the atoms' potentials in each slab's middle, and followed to the interface along any field there.", "check_against_measurements": {"summary": "The barriers were compared with published measurements on 249 pairs, whatever face was measured and with a pair's two barriers related by its measured gap, and were 0.45 eV off for electrons and 0.53 for holes (root mean square), with the largest misses on wide gaps. Their differences between two substrates under one metal beat predicting none, though for electrons only narrowly without the gaps of over 5 eV, but those between two metals on one substrate didn't: they were 0.44 eV off against 0.38, though 70% of those measured at 0.2 eV or more had the right sign. The works were compared with those of 62 pairs, mostly from liquid drops on ceramics or glass and then raised by 28% (the median by which the solid metals' calculated surface energies exceed their liquids' measured surface tensions), and were 0.76 J/m² too high on average, most of all on nitrides, SiC and diamond, and their differences were worse than predicting none (1.04 against 0.54 J/m²). The dipole is unchecked. Where two metals' barriers were calculated to differ by 0.65 eV or more, the measured difference was typically a third of that, so a ranking of metals is the calculation's, and may not hold in real contacts. The 25 electron barriers that were calculated at 0.6 eV or less, with 1.5 eV or more for holes, were 0.5 eV too low on average. About a fifth of the library was added after this comparison: most of its magnets, ordered alloys and semimetals, every crystal of over 24 atoms, and those with Pr, Nd or a noble gas. Eleven electron barriers with those metals, seven of them Cr's, were then 0.77 eV off, or 0.43 without Cr on BN, which was 2.2 eV too low. Three more were stopped unfinished.", "properties": {"electron barrier": {"bar": "missed, with an error in a change of substrate of 0.63 eV, against a bar of 0.40 and 1.31 for predicting no change", "least_change_taken_as_resolved": "0.65 eV"}, "hole barrier": {"bar": "missed, with an error in a change of substrate of 0.80 eV, against a bar of 0.40 and 1.71 for predicting no change", "least_change_taken_as_resolved": "0.8 eV"}}, "failed": {"a barrier's change between two metals on one substrate": "an error of 0.44 eV, against a bar of 0.40 and 0.38 for predicting no change", "work of separation": "an error in a change of 1.04 J/m², against a bar of 0.45 and 0.54 for predicting no change"}}, "known_limit": "Against measurements of liquid metals on crystals with a gap, this method's works of separation did worse than predicting no change. They are those of ideal, clean faces, and can be many times the measured ones, above all on diamond, SiC and nitrides.", "warnings": ["Nothing tests how far the two crystals would react in time, or whether this interface could be grown. Other faces, endings or oxygen contents can give very different values."], "caution": "Some of these results are doubtful; see the notes after them.", "substrate": {"formula": "YScO3", "space_group": "Pnma", "lattice_lengths_A": [5.715, 7.888, 5.417], "face": "(001)", "cells_in_the_ending": 1, "outer_planes_before_relaxing": "O₂, O at 0.3 Å, Y₂Sc₂ at 1.0 Å, O at 1.7 Å", "on_the_relaxed_bare_face": "each element's outermost atom lies at a depth of 0.0 Å for O, 0.5 Å for Y and 0.8 Å for Sc", "hse06_gap_eV": 6.3, "r2scan_rvv10_gap_without_spin_orbit_coupling_eV": 5.03, "spin_orbit_coupling_included": true, "bare_ionisation_energy_eV": 6.75, "bare_electron_affinity_eV": 0.45}, "film": {"formula": "YP", "space_group": "Fm-3m", "lattice_lengths_A": [5.67, 5.67, 5.67], "face": "(100)", "cells_in_the_ending": 1, "outer_planes_before_relaxing": "YP, YP at 2.8 Å", "on_the_relaxed_bare_face": "each element's outermost atom lies at a depth of 0.0 Å for P and 0.1 Å for Y", "note": "The lattice lengths are the unstrained crystal's, and the bare levels the strained film's.", "bare_work_function_eV": 4.02}, "fit": "6 cells of YP(100) on 2 of YScO₃(001), with [011] along [010], in 90.2 Å² and 200 atoms; the film is strained by −1.6% and −5.0% in the plane and +0.6% along its normal", "values": {"electron_barrier_eV": 3.48, "hole_barrier_eV": 2.82, "work_of_separation_J_per_m2": 1.24, "shortest_distance_across_A": 2.24, "interface_dipole_eV": 0.1}, "standard_errors": {}, "definitions": {"electron_barrier_eV": "The substrate's conduction edge less the Fermi level.", "hole_barrier_eV": "The Fermi level less the substrate's valence edge.", "work_of_separation_J_per_m2": "The energy to part the interface into two relaxed slabs, with the film still strained.", "shortest_distance_across_A": "The shortest distance between an atom of the substrate and one of the film.", "interface_dipole_eV": "How far joining raises the film's levels against the substrate's, from where a common vacuum level puts them."}, "search": ["the learned potential PET-MAD, with D3's dispersion, relaxed 32 placings, and has a work of separation of 1.29 J/m² for this one", "YScO₃ ends, before relaxing and in one cell of its face, in O₂, O at 0.3 Å, Y₂Sc₂ at 1.0 Å, O at 1.7 Å", "YP ends, before relaxing and in one cell of its face, in YP, YP at 2.8 Å"], "other_endings": [], "bonding": "shortest distance across 2.24 Å (Y–O, the film's atom first); contacts within 1.17 times their covalent radii and 0.7 Å of both atoms' shortest: Y–O 4.4 per nm² at 2.24–2.26 Å, P–Y 4.4 per nm² at 2.90–3.19 Å, Y–Sc 2.2 per nm² at 3.86 Å", "structure": {"cell_A": [[0.0, 7.888, 0.0], [-11.43, 0.0, 0.0], [0.0, 0.0, 44.8]], "symbols": "O O O Y Sc Sc Y O O O O O O Y Sc Sc Y O O O O O O Y Sc Sc Y O O O O O O Y Sc Sc Y O O O O O O Y Sc Sc Y O O O O O O Y Sc Sc Y O O O O O O Y Sc Sc Y O O O O O O Y Sc Sc Y O O O O O O Y Sc Sc Y O O O O O O Y Sc Sc Y O O O O O O Y Sc Sc Y O O O O O O Y Sc Sc Y O O O O O O Y Sc Sc Y O O O O O O Y Sc Sc Y O O O Y P Y P Y P Y P Y P Y P Y P Y P Y P Y P Y P Y P Y P Y P Y P Y P Y P Y P Y P Y P Y P Y P Y P Y P Y P Y P Y P Y P Y P Y P", "substrate_atoms": 140, "positions_from_the_learned_potential_A": [[-3.63, 3.76, 6.56], [-3.62, 0.18, 6.57], [-5.39, 5.92, 6.83], [-2.64, 1.97, 7.3], [-5.49, 7.85, 7.35], [-5.49, 3.98, 7.35], [-3.11, 5.92, 7.33], [-0.37, 1.97, 7.6], [-1.65, 4.49, 8.42], [-1.65, 7.34, 8.42], [-4.63, 4.36, 9.11], [-4.63, 7.46, 9.11], [-3.18, 1.97, 9.38], [-0.36, 5.91, 9.89], [-2.81, 7.87, 10.05], [-2.81, 3.96, 10.05], [-5.33, 1.97, 10.16], [-2.52, 5.92, 10.76], [-1.1, 3.38, 11.09], [-1.1, 0.57, 11.09], [-3.96, 3.41, 11.73], [-3.96, 0.53, 11.73], [-5.39, 5.92, 12.05], [-2.49, 1.97, 12.65], [-5.71, 0.0, 12.75], [-5.71, 3.94, 12.75], [-3.22, 5.92, 12.85], [-0.33, 1.97, 13.45], [-1.76, 4.48, 13.78], [-1.76, 7.36, 13.78], [-4.61, 4.48, 14.43], [-4.61, 7.36, 14.43], [-3.18, 1.97, 14.76], [-0.36, 5.92, 15.36], [-2.86, 0.0, 15.46], [-2.86, 3.94, 15.46], [-5.35, 1.97, 15.56], [-2.53, 5.92, 16.16], [-1.1, 3.41, 16.49], [-1.1, 0.53, 16.49], [-3.96, 3.41, 17.14], [-3.96, 0.53, 17.14], [-5.39, 5.92, 17.47], [-2.49, 1.97, 18.07], [-5.71, 0.0, 18.17], [-5.71, 3.94, 18.17], [-3.22, 5.92, 18.27], [-0.33, 1.97, 18.87], [-1.76, 4.48, 19.19], [-1.76, 7.36, 19.19], [-4.54, 4.5, 19.79], [-4.54, 7.33, 19.79], [-3.14, 1.97, 20.22], [-0.36, 5.92, 20.75], [-2.85, 7.88, 20.86], [-2.85, 3.95, 20.86], [-5.35, 1.97, 20.99], [-2.54, 5.92, 21.58], [-0.89, 3.79, 21.67], [-0.88, 0.16, 21.66], [-3.95, 3.41, 22.56], [-3.95, 0.54, 22.56], [-5.32, 5.92, 22.94], [-2.8, 1.97, 23.86], [-5.8, 0.01, 23.35], [-5.81, 3.94, 23.36], [-3.18, 5.91, 23.63], [-0.59, 1.97, 23.56], [-2.13, 4.14, 24.49], [-2.13, 7.69, 24.49], [-9.34, 3.76, 6.56], [-9.34, 0.18, 6.57], [-11.1, 5.92, 6.83], [-8.35, 1.97, 7.3], [-11.21, 7.85, 7.35], [-11.21, 3.98, 7.35], [-8.82, 5.92, 7.33], [-6.08, 1.97, 7.6], [-7.37, 4.49, 8.42], [-7.36, 7.34, 8.42], [-10.35, 4.36, 9.11], [-10.34, 7.46, 9.11], [-8.9, 1.97, 9.38], [-6.07, 5.91, 9.89], [-8.53, 7.87, 10.05], [-8.53, 3.96, 10.05], [-11.05, 1.97, 10.16], [-8.23, 5.92, 10.76], [-6.82, 3.38, 11.09], [-6.82, 0.57, 11.09], [-9.67, 3.41, 11.73], [-9.67, 0.53, 11.73], [-11.1, 5.92, 12.05], [-8.21, 1.97, 12.65], [0.0, 0.0, 12.75], [0.0, 3.94, 12.75], [-8.94, 5.92, 12.85], [-6.04, 1.97, 13.45], [-7.47, 4.48, 13.78], [-7.47, 7.36, 13.78], [-10.33, 4.48, 14.43], [-10.33, 7.36, 14.43], [-8.9, 1.97, 14.76], [-6.08, 5.92, 15.36], [-8.57, 0.0, 15.46], [-8.57, 3.94, 15.46], [-11.07, 1.97, 15.56], [-8.25, 5.92, 16.16], [-6.82, 3.41, 16.49], [-6.82, 0.53, 16.49], [-9.67, 3.41, 17.14], [-9.67, 0.53, 17.14], [-11.1, 5.92, 17.47], [-8.21, 1.97, 18.07], [0.0, 0.0, 18.17], [0.0, 3.94, 18.17], [-8.94, 5.92, 18.27], [-6.04, 1.97, 18.87], [-7.47, 4.48, 19.19], [-7.47, 7.36, 19.19], [-10.26, 4.5, 19.82], [-10.26, 7.33, 19.82], [-8.92, 1.97, 20.3], [-6.09, 5.91, 20.7], [-8.59, 7.88, 20.91], [-8.59, 3.95, 20.91], [-11.11, 1.97, 21.05], [-8.29, 5.92, 21.64], [-6.63, 3.74, 21.59], [-6.63, 0.21, 21.59], [-9.65, 3.48, 22.79], [-9.64, 0.45, 22.8], [-11.04, 5.92, 23.33], [-8.38, 1.97, 23.92], [-0.23, 7.89, 23.51], [-0.23, 3.95, 23.51], [-8.76, 5.92, 23.75], [-6.24, 1.97, 23.53], [-7.45, 4.21, 24.52], [-7.44, 7.62, 24.53], [-6.56, 3.95, 38.11], [-4.66, 5.92, 38.24], [-4.66, 5.92, 35.35], [-6.56, 3.94, 35.33], [-6.56, 3.94, 32.5], [-4.66, 5.91, 32.5], [-4.66, 5.91, 29.55], [-6.55, 3.94, 29.58], [-6.67, 3.99, 26.61], [-4.65, 5.91, 26.41], [-2.75, 3.95, 38.11], [-0.85, 5.92, 38.24], [-0.85, 5.92, 35.35], [-2.75, 3.94, 35.33], [-2.75, 3.94, 32.5], [-0.85, 5.91, 32.5], [-0.88, 5.91, 29.69], [-2.77, 3.95, 29.62], [-2.66, 3.99, 26.69], [-0.75, 5.92, 26.92], [-10.37, 3.95, 38.11], [-8.47, 5.92, 38.24], [-8.47, 5.92, 35.35], [-10.37, 3.94, 35.33], [-10.37, 3.94, 32.5], [-8.47, 5.91, 32.5], [-8.44, 5.91, 29.69], [-10.37, 3.93, 29.77], [-10.39, 3.94, 27.11], [-8.58, 5.92, 26.94], [-6.56, 0.0, 38.11], [-4.66, 1.97, 38.24], [-4.66, 1.97, 35.35], [-6.56, 0.0, 35.33], [-6.56, 7.89, 32.5], [-4.66, 1.97, 32.5], [-4.65, 1.97, 29.51], [-6.55, 0.0, 29.58], [-6.67, 7.84, 26.61], [-4.6, 1.97, 26.43], [-2.75, 0.0, 38.11], [-0.85, 1.97, 38.24], [-0.85, 1.97, 35.35], [-2.75, 0.0, 35.33], [-2.75, 7.89, 32.5], [-0.85, 1.97, 32.5], [-0.89, 1.97, 29.67], [-2.78, 7.88, 29.62], [-2.66, 7.84, 26.69], [-0.8, 1.97, 26.84], [-10.37, 0.0, 38.11], [-8.47, 1.97, 38.24], [-8.47, 1.97, 35.35], [-10.37, 0.0, 35.33], [-10.37, 7.89, 32.5], [-8.47, 1.97, 32.5], [-8.43, 1.97, 29.67], [-10.37, 0.01, 29.77], [-10.39, 0.0, 27.11], [-8.53, 1.97, 26.79]], "relaxed_positions_A": [[-3.63, 3.76, 6.56], [-3.62, 0.18, 6.57], [-5.39, 5.92, 6.83], [-2.64, 1.97, 7.3], [-5.49, 7.85, 7.35], [-5.49, 3.98, 7.35], [-3.11, 5.92, 7.33], [-0.37, 1.97, 7.6], [-1.65, 4.49, 8.42], [-1.65, 7.34, 8.42], [-4.63, 4.36, 9.11], [-4.63, 7.46, 9.11], [-3.18, 1.97, 9.38], [-0.36, 5.91, 9.89], [-2.81, 7.87, 10.05], [-2.81, 3.96, 10.05], [-5.33, 1.97, 10.16], [-2.52, 5.92, 10.76], [-1.1, 3.38, 11.09], [-1.1, 0.57, 11.09], [-3.96, 3.41, 11.73], [-3.96, 0.53, 11.73], [-5.39, 5.92, 12.05], [-2.49, 1.97, 12.65], [-5.71, 0.0, 12.75], [-5.71, 3.94, 12.75], [-3.22, 5.92, 12.85], [-0.33, 1.97, 13.45], [-1.76, 4.48, 13.78], [-1.76, 7.36, 13.78], [-4.61, 4.48, 14.43], [-4.61, 7.36, 14.43], [-3.18, 1.97, 14.76], [-0.36, 5.92, 15.36], [-2.86, 0.0, 15.46], [-2.86, 3.94, 15.46], [-5.35, 1.97, 15.56], [-2.53, 5.92, 16.16], [-1.1, 3.41, 16.49], [-1.1, 0.53, 16.49], [-3.96, 3.41, 17.14], [-3.96, 0.53, 17.14], [-5.39, 5.92, 17.47], [-2.49, 1.97, 18.07], [-5.71, 0.0, 18.17], [-5.71, 3.94, 18.17], [-3.22, 5.92, 18.27], [-0.33, 1.97, 18.87], [-1.76, 4.48, 19.19], [-1.76, 7.36, 19.19], [-4.54, 4.5, 19.79], [-4.54, 7.33, 19.79], [-3.13, 1.97, 20.22], [-0.37, 5.92, 20.75], [-2.85, 7.88, 20.85], [-2.85, 3.95, 20.85], [-5.34, 1.97, 20.99], [-2.54, 5.92, 21.58], [-0.89, 3.78, 21.66], [-0.88, 0.16, 21.66], [-3.94, 3.42, 22.56], [-3.94, 0.53, 22.56], [-5.31, 5.92, 22.93], [-2.79, 1.97, 23.84], [-5.8, 0.0, 23.33], [-5.8, 3.94, 23.33], [-3.17, 5.91, 23.63], [-0.57, 1.97, 23.55], [-2.12, 4.13, 24.5], [-2.12, 7.7, 24.5], [-9.34, 3.76, 6.56], [-9.34, 0.18, 6.57], [-11.1, 5.92, 6.83], [-8.35, 1.97, 7.3], [-11.21, 7.85, 7.35], [-11.21, 3.98, 7.35], [-8.82, 5.92, 7.33], [-6.08, 1.97, 7.6], [-7.37, 4.49, 8.42], [-7.36, 7.34, 8.42], [-10.35, 4.36, 9.11], [-10.34, 7.46, 9.11], [-8.9, 1.97, 9.38], [-6.07, 5.91, 9.89], [-8.53, 7.87, 10.05], [-8.53, 3.96, 10.05], [-11.05, 1.97, 10.16], [-8.23, 5.92, 10.76], [-6.82, 3.38, 11.09], [-6.82, 0.57, 11.09], [-9.67, 3.41, 11.73], [-9.67, 0.53, 11.73], [-11.1, 5.92, 12.05], [-8.21, 1.97, 12.65], [0.0, 0.0, 12.75], [0.0, 3.94, 12.75], [-8.94, 5.92, 12.85], [-6.04, 1.97, 13.45], [-7.47, 4.48, 13.78], [-7.47, 7.36, 13.78], [-10.33, 4.48, 14.43], [-10.33, 7.36, 14.43], [-8.9, 1.97, 14.76], [-6.08, 5.92, 15.36], [-8.57, 0.0, 15.46], [-8.57, 3.94, 15.46], [-11.07, 1.97, 15.56], [-8.25, 5.92, 16.16], [-6.82, 3.41, 16.49], [-6.82, 0.53, 16.49], [-9.67, 3.41, 17.14], [-9.67, 0.53, 17.14], [-11.1, 5.92, 17.47], [-8.21, 1.97, 18.07], [0.0, 0.0, 18.17], [0.0, 3.94, 18.17], [-8.94, 5.92, 18.27], [-6.04, 1.97, 18.87], [-7.47, 4.48, 19.19], [-7.47, 7.36, 19.19], [-10.26, 4.5, 19.82], [-10.26, 7.33, 19.82], [-8.92, 1.97, 20.3], [-6.1, 5.92, 20.7], [-8.59, 7.88, 20.91], [-8.59, 3.95, 20.91], [-11.11, 1.97, 21.05], [-8.29, 5.92, 21.65], [-6.63, 3.74, 21.58], [-6.63, 0.2, 21.58], [-9.64, 3.49, 22.8], [-9.64, 0.45, 22.8], [-11.05, 5.92, 23.3], [-8.35, 1.97, 23.91], [-0.22, 7.89, 23.5], [-0.22, 3.94, 23.5], [-8.76, 5.92, 23.75], [-6.21, 1.97, 23.48], [-7.43, 4.2, 24.53], [-7.43, 7.63, 24.53], [-6.56, 3.95, 38.18], [-4.65, 5.92, 38.31], [-4.65, 5.92, 35.43], [-6.56, 3.95, 35.41], [-6.56, 3.94, 32.57], [-4.65, 5.92, 32.57], [-4.66, 5.92, 29.6], [-6.54, 3.94, 29.63], [-6.66, 3.98, 26.62], [-4.64, 5.92, 26.45], [-2.75, 3.95, 38.18], [-0.84, 5.92, 38.31], [-0.84, 5.92, 35.43], [-2.75, 3.95, 35.41], [-2.75, 3.94, 32.57], [-0.84, 5.92, 32.57], [-0.88, 5.92, 29.75], [-2.77, 3.95, 29.67], [-2.66, 3.98, 26.7], [-0.75, 5.92, 26.93], [-10.37, 3.95, 38.18], [-8.46, 5.92, 38.31], [-8.46, 5.92, 35.43], [-10.37, 3.95, 35.41], [-10.37, 3.94, 32.57], [-8.46, 5.92, 32.57], [-8.43, 5.92, 29.74], [-10.37, 3.93, 29.81], [-10.39, 3.94, 27.15], [-8.58, 5.92, 26.93], [-6.56, 0.0, 38.18], [-4.65, 1.97, 38.31], [-4.65, 1.97, 35.43], [-6.56, 0.0, 35.41], [-6.56, 7.89, 32.57], [-4.65, 1.97, 32.57], [-4.65, 1.97, 29.58], [-6.54, 0.0, 29.63], [-6.66, 7.85, 26.62], [-4.61, 1.97, 26.43], [-2.75, 0.0, 38.18], [-0.84, 1.97, 38.31], [-0.84, 1.97, 35.43], [-2.75, 0.0, 35.41], [-2.75, 7.89, 32.57], [-0.84, 1.97, 32.57], [-0.88, 1.97, 29.74], [-2.77, 7.88, 29.67], [-2.66, 7.85, 26.7], [-0.79, 1.97, 26.86], [-10.37, 0.0, 38.18], [-8.46, 1.97, 38.31], [-8.46, 1.97, 35.43], [-10.37, 0.0, 35.41], [-10.37, 7.89, 32.57], [-8.46, 1.97, 32.57], [-8.43, 1.97, 29.73], [-10.37, 0.01, 29.81], [-10.39, 0.0, 27.15], [-8.54, 1.97, 26.81]], "largest_force_eV_per_A": 0.051}, "notes_on_the_results": {"warnings": ["YP has few states at its Fermi level, which its faces, strain or doping can therefore move, and it's calculated without spin–orbit coupling."]}, "run_times": ["structure search with the learned potential PET-MAD and D3 (200 atoms): 320 s on 16 vCPUs (AMD EPYC).", "r²SCAN+rVV10 potentials and edges of a bulk crystal in our DFT code (20 atoms): 13 s on 16 vCPUs (AMD EPYC).", "HSE06 band edges of a bulk crystal in our DFT code (20 atoms): 14 s on 60 vCPUs (AMD EPYC).", "r²SCAN+rVV10 relaxation of a slab in our DFT code, 3 runs (60 to 200 atoms): 24 to 365 s each on 16 vCPUs (Intel Xeon).", "r²SCAN+rVV10 single point of a slab in our DFT code (200 atoms): 614 s on 60 vCPUs (AMD EPYC).", "r²SCAN+rVV10 single point of a slab in our DFT code, 2 runs (60 to 140 atoms): 161 to 313 s each on 16 vCPUs (Intel Xeon)."]}